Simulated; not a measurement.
{"formula": "Na3Li2AtO6", "space_group": "C2/m", "property": "effective masses", "method": {"name": "r²SCAN without spin–orbit coupling or phonons, as the bare bands' conductivity masses, averaged over each edge's carriers at 300 K", "program": "The DFT code and BoltzTraP2 26.3.1"}, "notes": ["A carrier's mass is the harmonic mean over directions.", "The distance to the next band is the least at one k-point, among the states within 0.1 eV of the edge.", "Spin–orbit coupling on its heavy atoms can change the masses markedly.", "Values are capped at 50 mₑ. A heavier mass is only rough, and the interpolation's noise can make it far too light.", "Coordinates of k are in the reciprocal axes of the conventional cell.", "The remaining notes are on the crystal's structure and ground state.", "Nearly all the compounds of At from which the hull is built are copies of like elements' compounds, so a missing competing phase is likelier than usual.", "Spin–orbit coupling, left out unless a result names it, is strong in At. In our r²SCAN tests it raised four astatides' formation energies by 0.2 eV per At atom, lowered KAtF₄'s by as much, and narrowed the astatides' gaps by up to 0.9 eV.", "The gap in r²SCAN is typically 20 to 30% too narrow, by our tests."], "caution": "Some of these results are doubtful; see the notes after them.", "structure": {"cell": {"a": 5.415, "b": 9.341, "c": 5.633, "beta": 108.7}, "sites": [["Na", "2a", 0, 0, 0], ["Na", "4g", 0, 0.3213, 0], ["Li", "4h", 0, 0.1657, 0.5], ["At", "2d", 0, 0.5, 0.5], ["O", "4i", 0.2656, 0, 0.711], ["O", "8j", 0.2236, 0.3464, 0.7123]], "relaxed_in": "r²SCAN", "starting_structure": "a guess, made by putting other elements into another crystal's structure, with its cell estimated from like compounds, by learned potentials and a fit to DFT's volumes"}, "values": {"electron_mass_mₑ": 0.71, "electron_masses_by_direction_mₑ": {"at 16° from [101]": 0.65, "along b": 0.7, "at 14° from [10−1]": 0.79}, "electron_density_of_states_mass_mₑ": 0.67, "effective_density_of_conduction_states_at_300_K_per_cm3": 1.4e+19, "conduction_bottom_at": "Γ", "distance_to_the_next_conduction_band_eV": 4.76, "hole_mass_mₑ": 4.9, "hole_masses_by_direction_mₑ": {"along a": 3.1, "along b": 3.7, "normal to the ab plane": "over 50"}, "hole_density_of_states_mass_mₑ": 12, "effective_density_of_valence_states_at_300_K_per_cm3": 1e+21, "valence_top_at": "near k = (0.32, 1, −0.19)", "distance_to_the_next_valence_band_eV": 0.05}, "ground_state": {"method": "r²SCAN", "program": "dft", "energy_above_hull_meV_per_atom": 3, "magnetic_order": "none"}, "notes_on_the_results": {"notes": ["Holes, whose edge lies at a point near k = (0.32, 1, −0.19): 3.14 mₑ along a, 3.67 along b and 56 normal to the ab plane, with a harmonic mean of 4.93. Their density-of-states mass, with all bands and valleys, is 12.0 mₑ. At the edge's own wavevector, the next band lies 0.14 eV lower. Among the states within 0.1 eV of the edge, that vertical distance falls to about 0.05 eV."], "on_the_method": {"known_error": "We have no test on bands as narrow as its holes', whose masses depend strongly on the functional, and whose real carriers often hop as small polarons, while in our tests the electrons' masses of 12 semiconductors were 8% off HSE06's."}}, "run_times": {"this_property": ["r²SCAN single point with band energies, 5 runs (12 atoms, 84 k-points): from 4 s (bands at 129 k-points) to 14 s (bands at 320 k-points) on 16 vCPUs, summing to 35 s.", "r²SCAN single point with band energies (12 atoms, 84 k-points, bands at 1 k-point): 5 s on 4 vCPUs (AMD EPYC).", "BoltzTraP2, band interpolation and Boltzmann transport (12 atoms, 5 bands, 606 irreducible k-points): 10 s on 4 vCPUs (AMD EPYC).", "Together these used 10 vCPU-minutes."]}}